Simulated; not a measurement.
{"material": "Pm-3m Ni₃Ge(111) on R-3m Sr₃V₂O₈(0001)", "family": "metals on semiconductors and insulators", "design": {"substrate": "Sr3V2O8", "film": "Ni3Ge", "fit": 1}, "method": "One abrupt interface between two stoichiometric slabs in vacuum, at 0 K, with the film strained to the substrate. Indices are on the axes of each space group's standard setting. Each crystal was relaxed beforehand in r²SCAN+rVV10 in VASP. The learned potential PET-MAD ranked its faces and endings, and with D3 chose the arrangement, and but for magnetic metals and some other magnets set the film's thinning and inner displacements and each slab's far face, which DFT holds as they are. r²SCAN+rVV10 in our DFT code (PAW, 480 eV, dipole correction) relaxed up to 6 Å on each side of the interface, and the same atoms of each slab alone, for up to three pairs of endings. The values are those of the pair with the highest work of separation less the cost of its two cuts, which is the potential's less what the bare slabs gain in DFT. Band edges are those of the unstrained bulk crystals in HSE06, plus any spin–orbit shift from r²SCAN in VASP, lined up by the atoms' potentials in each slab's middle, and followed to the interface along any field there.", "check_against_measurements": {"summary": "The barriers were compared with published measurements on 249 pairs, whatever face was measured and with a pair's two barriers related by its measured gap, and were 0.45 eV off for electrons and 0.53 for holes (root mean square), with the largest misses on wide gaps. Their differences between two substrates under one metal beat predicting none, though for electrons only narrowly without the gaps of over 5 eV, but those between two metals on one substrate didn't: they were 0.44 eV off against 0.38, though 70% of those measured at 0.2 eV or more had the right sign. The works were compared with those of 62 pairs, mostly from liquid drops on ceramics or glass and then raised by 28% (the median by which the solid metals' calculated surface energies exceed their liquids' measured surface tensions), and were 0.76 J/m² too high on average, most of all on nitrides, SiC and diamond, and their differences were worse than predicting none (1.04 against 0.54 J/m²). The dipole is unchecked. Where two metals' barriers were calculated to differ by 0.65 eV or more, the measured difference was typically a third of that, so a ranking of metals is the calculation's, and may not hold in real contacts. The 25 electron barriers that were calculated at 0.6 eV or less, with 1.5 eV or more for holes, were 0.5 eV too low on average. About a fifth of the library was added after this comparison: most of its magnets, ordered alloys and semimetals, every crystal of over 24 atoms, and those with Pr, Nd or a noble gas. Eleven electron barriers with those metals, seven of them Cr's, were then 0.77 eV off, or 0.43 without Cr on BN, which was 2.2 eV too low. Three more were stopped unfinished.", "properties": {"electron barrier": {"bar": "missed, with an error in a change of substrate of 0.63 eV, against a bar of 0.40 and 1.31 for predicting no change", "least_change_taken_as_resolved": "0.65 eV"}, "hole barrier": {"bar": "missed, with an error in a change of substrate of 0.80 eV, against a bar of 0.40 and 1.71 for predicting no change", "least_change_taken_as_resolved": "0.8 eV"}}, "failed": {"a barrier's change between two metals on one substrate": "an error of 0.44 eV, against a bar of 0.40 and 0.38 for predicting no change", "work of separation": "an error in a change of 1.04 J/m², against a bar of 0.45 and 0.54 for predicting no change"}}, "known_limit": "Against measurements of liquid metals on crystals with a gap, this method's works of separation did worse than predicting no change. They are those of ideal, clean faces, and can be many times the measured ones, above all on diamond, SiC and nitrides. Our DFT code often warns that a k-mesh, which is shifted off Γ, lacks the crystal's symmetry. For 107 bulk crystals with that warning, the HSE06 gaps were within 0.1 eV of VASP's. Its effect on the slabs is untested.", "warnings": ["Nothing tests how far the two crystals would react in time, or whether this interface could be grown. Other faces, endings or oxygen contents can give very different values."], "substrate": {"formula": "Sr3V2O8", "space_group": "R-3m", "lattice_lengths_A": [5.579, 5.579, 20.135], "face": "(0001)", "cells_in_the_ending": 1, "outer_planes_before_relaxing": "Sr, O₃ at 0.6 Å, V at 1.2 Å, SrO at 2.5 Å", "on_the_relaxed_bare_face": "each element's outermost atom lies at a depth of 0.0 Å for Sr, 0.2 Å for O and 1.0 Å for V", "hse06_gap_eV": 5.23, "r2scan_rvv10_gap_without_spin_orbit_coupling_eV": 4.06, "spin_orbit_coupling_included": true, "bare_ionisation_energy_eV": 5.38, "bare_electron_affinity_eV": 0.14}, "film": {"formula": "Ni3Ge", "space_group": "Pm-3m", "lattice_lengths_A": [3.523, 3.523, 3.523], "face": "(111)", "cells_in_the_ending": 1, "outer_planes_before_relaxing": "Ni₃Ge, Ni₃Ge at 2.0 Å", "on_the_relaxed_bare_face": "each element's outermost atom lies at a depth of 0.0 Å for Ge and 0.2 Å for Ni", "note": "The lattice lengths are the unstrained crystal's, and the bare levels the strained film's.", "bare_work_function_eV": 5.13}, "fit": "4 cells of Ni₃Ge(111) on 3 of Sr₃V₂O₈(0001), with [1-10] along [10-10], in 80.9 Å² and 213 atoms; the film is strained by −3.0% and −3.0% in the plane and +2.4% along its normal", "values": {"electron_barrier_eV": 2.31, "hole_barrier_eV": 2.92, "work_of_separation_J_per_m2": 0.63, "shortest_distance_across_A": 1.91, "interface_dipole_eV": 2.68}, "standard_errors": {}, "definitions": {"electron_barrier_eV": "The substrate's conduction edge less the Fermi level.", "hole_barrier_eV": "The Fermi level less the substrate's valence edge.", "work_of_separation_J_per_m2": "The energy to part the interface into two relaxed slabs, with the film still strained.", "shortest_distance_across_A": "The shortest distance between an atom of the substrate and one of the film.", "interface_dipole_eV": "How far joining raises the film's levels against the substrate's, from where a common vacuum level puts them."}, "search": ["the learned potential PET-MAD, with D3's dispersion, relaxed 32 placings, and has a work of separation of 0.70 J/m² for this one", "Sr₃V₂O₈ ends, before relaxing and in one cell of its face, in Sr, O₃ at 0.6 Å, V at 1.2 Å, SrO at 2.5 Å", "Ni₃Ge ends, before relaxing and in one cell of its face, in Ni₃Ge, Ni₃Ge at 2.0 Å"], "other_endings": [], "bonding": "shortest distance across 1.91 Å (Ni–O, the film's atom first); contacts within 1.17 times their covalent radii and 0.7 Å of both atoms' shortest: Ni–O 2.5 per nm² at 1.91–1.93 Å, Ni–Sr 7.4 per nm² at 2.92–3.60 Å, Ge–Sr 3.7 per nm² at 3.19–3.60 Å", "structure": {"cell_A": [[0.0, 9.663, 0.0], [-8.368, -4.831, 0.0], [0.0, 0.0, 44.8]], "symbols": "Sr O O O V O Sr O V O O O Sr Sr O O O V O Sr O V O O O Sr Sr O O O V O Sr O V O O O Sr Sr O O O V O Sr O V O O O Sr Sr O O O V O Sr O V O O O Sr Sr O O O V O Sr O V O O O Sr Sr O O O V O Sr O V O O O Sr Sr O O O V O Sr O V O O O Sr Sr O O O V O Sr O V O O O Sr Ni Ni Ni Ge Ni Ni Ni Ge Ni Ni Ni Ge Ni Ni Ni Ge Ni Ni Ni Ge Ni Ni Ni Ge Ni Ni Ni Ge Ni Ni Ni Ge Ni Ni Ni Ge Ni Ni Ni Ge Ni Ni Ni Ge Ni Ni Ni Ge Ni Ni Ni Ge Ni Ni Ni Ge Ni Ni Ni Ge Ni Ni Ni Ge Ni Ni Ni Ge Ni Ni Ni Ge Ni Ni Ni Ge Ni Ni Ni Ge Ni Ni Ni Ge Ni Ni Ni Ge Ni Ni Ni Ge Ni Ni Ni Ge", "substrate_atoms": 117, "positions_from_the_learned_potential_A": [[-5.68, 0.01, 6.63], [-6.92, 2.18, 7.06], [-4.07, 2.73, 7.26], [-5.95, 4.95, 6.87], [-2.84, 1.61, 7.64], [-2.6, 4.67, 8.91], [-5.74, 3.41, 9.04], [-2.69, 1.29, 9.31], [-2.8, 4.83, 10.58], [-4.18, 3.99, 11.12], [-7.0, 4.08, 11.25], [-5.65, 1.63, 11.08], [-2.79, 1.61, 11.72], [-5.58, 3.22, 13.14], [-4.18, 0.81, 13.74], [-1.4, 0.81, 13.74], [-2.79, 3.22, 13.74], [-2.79, 4.83, 14.33], [-5.58, 3.22, 15.55], [-2.79, 1.61, 15.79], [-2.79, 4.83, 16.03], [-5.58, 3.22, 17.25], [-1.4, 2.42, 17.84], [-4.18, 2.42, 17.84], [-2.79, 0.0, 17.84], [-2.79, 4.83, 18.44], [-2.79, 1.61, 19.86], [-4.24, 4.16, 20.52], [-6.97, 3.9, 20.29], [-5.39, 1.58, 20.51], [-5.58, 3.21, 21.0], [-2.84, 2.31, 22.42], [-5.4, -0.35, 22.56], [-5.91, 3.3, 22.65], [-2.64, 1.73, 24.02], [-4.04, 0.85, 24.41], [-1.34, 0.67, 24.14], [-2.44, 3.0, 25.23], [-5.6, 2.85, 24.93], [-0.1, 0.01, 6.63], [-1.34, 2.18, 7.06], [-6.86, -2.1, 7.26], [-0.37, 4.95, 6.87], [-5.63, -3.23, 7.64], [-5.39, -0.16, 8.91], [-0.16, 3.41, 9.04], [-5.48, 6.12, 9.31], [-5.58, 0.0, 10.58], [-6.97, -0.84, 11.12], [-1.42, 4.08, 11.25], [-0.07, 1.63, 11.08], [-5.58, -3.22, 11.72], [-8.37, -1.61, 13.14], [-6.97, -4.03, 13.74], [-4.18, 5.64, 13.74], [-5.58, -1.61, 13.74], [-5.58, -0.0, 14.33], [-0.0, 3.22, 15.55], [-5.58, -3.22, 15.79], [-5.58, -0.0, 16.03], [-0.0, 3.22, 17.25], [-4.18, -2.42, 17.84], [-6.97, -2.42, 17.84], [-5.58, 4.83, 17.84], [-5.58, -0.0, 18.44], [-5.58, -3.22, 19.86], [-6.95, -0.79, 20.48], [-1.36, 4.01, 20.32], [-8.32, -3.22, 20.5], [-0.0, 3.24, 21.01], [-6.08, -3.2, 22.56], [-8.11, 4.72, 22.44], [-0.17, 3.44, 22.68], [-5.54, 6.3, 24.19], [-6.86, -3.8, 25.27], [-4.34, 5.12, 24.3], [-5.03, -1.82, 24.68], [-8.19, -1.41, 24.99], [-2.89, 4.84, 6.63], [-4.13, 7.01, 7.06], [-1.28, 7.56, 7.26], [-3.16, 0.12, 6.87], [-0.05, 6.44, 7.64], [-8.18, 4.67, 8.91], [-2.95, -1.42, 9.04], [-8.27, 1.29, 9.31], [-0.01, 0.0, 10.58], [-1.39, 8.82, 11.12], [-4.21, -0.75, 11.25], [-2.86, 6.47, 11.08], [-0.0, 6.44, 11.72], [-2.79, -1.61, 13.14], [-1.39, 5.64, 13.74], [-6.97, 0.81, 13.74], [-0.0, 8.05, 13.74], [-0.0, -0.0, 14.33], [-2.79, -1.61, 15.55], [0.0, 6.44, 15.79], [-0.0, -0.0, 16.03], [-2.79, -1.61, 17.25], [-6.97, 2.42, 17.84], [-1.39, 7.25, 17.84], [-8.37, 0.0, 17.84], [-0.0, -0.0, 18.44], [-8.37, 1.61, 19.86], [-1.43, -0.69, 20.52], [-4.19, -0.9, 20.37], [-2.71, 6.44, 20.37], [-2.78, 8.03, 20.98], [-0.33, 6.6, 22.18], [-2.6, 4.85, 22.46], [-3.03, -1.71, 22.65], [-8.36, 1.61, 23.84], [-1.34, 5.71, 24.56], [-6.95, 0.7, 24.23], [-8.19, 3.16, 24.51], [-2.53, -1.43, 24.95], [-3.97, 3.17, 38.01], [-3.97, 0.76, 38.02], [-1.88, 1.97, 38.02], [-1.88, -0.45, 38.17], [-1.19, 8.01, 35.99], [-1.19, 0.75, 35.98], [-3.27, -0.45, 35.98], [-3.27, 1.97, 36.0], [-2.58, 0.76, 33.92], [-2.58, 8.0, 33.92], [-4.67, 1.96, 33.92], [-4.67, -0.45, 33.92], [-3.96, 3.19, 31.85], [-3.98, 0.77, 31.86], [-1.88, 1.97, 31.86], [-1.88, -0.45, 31.87], [-1.17, 8.0, 29.83], [-1.19, 0.75, 29.82], [-3.29, -0.44, 29.82], [-3.27, 1.96, 29.8], [-2.57, 0.81, 27.77], [-2.52, 3.22, 27.15], [-4.61, 2.05, 27.82], [-4.65, -0.37, 27.63], [-3.97, -1.66, 38.01], [-3.97, 5.59, 38.02], [-1.88, 6.8, 38.02], [-1.88, 4.38, 38.17], [-1.19, 3.18, 35.99], [-1.19, 5.58, 35.98], [-3.27, 4.38, 35.98], [-3.27, 6.8, 36.0], [-2.58, 5.59, 33.92], [-2.58, 3.17, 33.92], [-4.67, 6.79, 33.92], [-4.67, 4.38, 33.92], [-3.97, -1.66, 31.86], [-3.97, 5.59, 31.77], [-1.88, 6.8, 31.86], [-1.88, 4.38, 31.85], [-1.22, 3.16, 29.74], [-1.22, 5.59, 29.81], [-3.29, 4.33, 29.63], [-3.29, 6.77, 29.77], [-2.53, 5.65, 27.68], [-2.54, 8.06, 27.85], [-4.63, 6.88, 27.69], [-4.62, 4.46, 27.61], [-8.15, 0.76, 38.01], [-8.15, -1.65, 38.02], [-6.06, -0.45, 38.02], [-6.06, -2.86, 38.17], [-5.37, 5.6, 35.99], [-5.37, -1.67, 35.98], [-7.45, -2.86, 35.98], [-7.46, -0.45, 36.0], [-6.76, -1.66, 33.92], [-6.76, 5.59, 33.92], [-0.49, 4.38, 33.92], [-0.49, 1.96, 33.92], [-8.16, 0.76, 31.86], [-8.16, -1.66, 31.83], [-6.07, -0.45, 31.86], [-6.06, -2.87, 31.84], [-5.41, 5.55, 29.63], [-5.35, -1.68, 29.81], [-7.46, -2.9, 29.73], [-7.46, -0.45, 29.81], [-6.73, -1.58, 27.8], [-6.73, 0.83, 27.72], [-0.46, 4.44, 27.81], [-0.48, 1.98, 27.76], [-8.15, -4.07, 38.01], [-8.15, 3.18, 38.02], [-6.06, 4.38, 38.02], [-6.06, 1.97, 38.17], [-5.37, 0.76, 35.99], [-5.37, 3.17, 35.98], [-7.45, 1.97, 35.98], [-7.46, 4.38, 36.0], [-6.76, 3.17, 33.92], [-6.76, 0.76, 33.92], [-0.49, 9.21, 33.92], [-0.49, 6.8, 33.92], [-8.15, -4.07, 31.86], [-8.15, 3.17, 31.86], [-6.06, 4.4, 31.85], [-6.06, 1.97, 31.86], [-5.38, 0.74, 29.78], [-5.38, 3.16, 29.84], [-7.48, 1.95, 29.78], [-7.47, 4.39, 29.81], [-6.72, 3.28, 27.82], [-6.73, 5.71, 27.19], [-0.44, 9.26, 27.77], [-0.44, 6.86, 27.62]], "relaxed_positions_A": [[-5.68, 0.01, 6.63], [-6.92, 2.18, 7.06], [-4.07, 2.73, 7.26], [-5.95, 4.95, 6.87], [-2.84, 1.61, 7.64], [-2.6, 4.67, 8.91], [-5.74, 3.41, 9.04], [-2.69, 1.29, 9.31], [-2.8, 4.83, 10.58], [-4.18, 3.99, 11.12], [-7.0, 4.08, 11.25], [-5.65, 1.63, 11.08], [-2.79, 1.61, 11.72], [-5.58, 3.22, 13.14], [-4.18, 0.81, 13.74], [-1.4, 0.81, 13.74], [-2.79, 3.22, 13.74], [-2.79, 4.83, 14.33], [-5.58, 3.22, 15.55], [-2.79, 1.61, 15.79], [-2.79, 4.83, 16.03], [-5.58, 3.22, 17.25], [-1.4, 2.42, 17.84], [-4.18, 2.42, 17.84], [-2.79, 0.0, 17.84], [-2.79, 4.83, 18.44], [-2.79, 1.61, 19.86], [-4.25, 4.17, 20.51], [-6.98, 3.88, 20.29], [-5.39, 1.58, 20.5], [-5.58, 3.21, 20.99], [-2.86, 2.3, 22.41], [-5.42, -0.35, 22.54], [-5.91, 3.31, 22.64], [-2.66, 1.71, 24.0], [-4.06, 0.84, 24.39], [-1.37, 0.63, 24.11], [-2.45, 2.97, 25.22], [-5.62, 2.84, 24.93], [-0.1, 0.01, 6.63], [-1.34, 2.18, 7.06], [-6.86, -2.1, 7.26], [-0.37, 4.95, 6.87], [-5.63, -3.23, 7.64], [-5.39, -0.16, 8.91], [-0.16, 3.41, 9.04], [-5.48, 6.12, 9.31], [-5.58, 0.0, 10.58], [-6.97, -0.84, 11.12], [-1.42, 4.08, 11.25], [-0.07, 1.63, 11.08], [-5.58, -3.22, 11.72], [-8.37, -1.61, 13.14], [-6.97, -4.03, 13.74], [-4.18, 5.64, 13.74], [-5.58, -1.61, 13.74], [-5.58, 0.0, 14.33], [0.0, 3.22, 15.55], [-5.58, -3.22, 15.79], [-5.58, 0.0, 16.03], [0.0, 3.22, 17.25], [-4.18, -2.42, 17.84], [-6.97, -2.42, 17.84], [-5.58, 4.83, 17.84], [-5.58, 0.0, 18.44], [-5.58, -3.22, 19.86], [-6.97, -0.77, 20.47], [-1.38, 3.99, 20.32], [-8.3, -3.22, 20.48], [-0.01, 3.24, 21.0], [-6.07, -3.21, 22.52], [-8.11, 4.72, 22.43], [-0.17, 3.42, 22.67], [-5.55, 6.28, 24.17], [-6.88, -3.83, 25.23], [-4.33, 5.13, 24.3], [-5.08, -1.82, 24.65], [-8.16, -1.41, 24.98], [-2.89, 4.84, 6.63], [-4.13, 7.01, 7.06], [-1.28, 7.56, 7.26], [-3.16, 0.12, 6.87], [-0.05, 6.44, 7.64], [-8.18, 4.67, 8.91], [-2.95, -1.42, 9.04], [-8.27, 1.29, 9.31], [-0.01, 0.0, 10.58], [-1.39, 8.82, 11.12], [-4.21, -0.75, 11.25], [-2.86, 6.47, 11.08], [0.0, 6.44, 11.72], [-2.79, -1.61, 13.14], [-1.39, 5.64, 13.74], [-6.97, 0.81, 13.74], [0.0, 8.05, 13.74], [0.0, 0.0, 14.33], [-2.79, -1.61, 15.55], [0.0, 6.44, 15.79], [0.0, 0.0, 16.03], [-2.79, -1.61, 17.25], [-6.97, 2.42, 17.84], [-1.39, 7.25, 17.84], [-8.37, 0.0, 17.84], [0.0, 0.0, 18.44], [-8.37, 1.61, 19.86], [-1.45, -0.67, 20.52], [-4.2, -0.92, 20.35], [-2.7, 6.44, 20.36], [-2.79, 8.02, 20.96], [-0.35, 6.64, 22.17], [-2.61, 4.85, 22.45], [-3.06, -1.71, 22.63], [-8.38, 1.61, 23.83], [-1.35, 5.69, 24.53], [-6.96, 0.69, 24.2], [-8.2, 3.15, 24.53], [-2.55, -1.46, 24.93], [-3.96, 3.19, 38.07], [-3.96, 0.78, 38.07], [-1.87, 1.99, 38.07], [-1.87, -0.43, 38.23], [-1.18, 8.03, 36.04], [-1.18, 0.77, 36.04], [-3.26, -0.43, 36.03], [-3.27, 1.99, 36.05], [-2.57, 0.78, 33.97], [-2.57, 8.02, 33.97], [-4.66, 1.98, 33.97], [-4.66, -0.43, 33.97], [-3.95, 3.21, 31.89], [-3.97, 0.78, 31.9], [-1.87, 1.99, 31.9], [-1.87, -0.43, 31.91], [-1.17, 8.01, 29.85], [-1.19, 0.76, 29.84], [-3.28, -0.44, 29.85], [-3.27, 1.97, 29.86], [-2.55, 0.84, 27.81], [-2.49, 3.27, 27.11], [-4.6, 2.1, 27.85], [-4.64, -0.35, 27.63], [-3.96, -1.64, 38.07], [-3.96, 5.61, 38.07], [-1.87, 6.82, 38.07], [-1.87, 4.4, 38.23], [-1.18, 3.2, 36.04], [-1.18, 5.6, 36.04], [-3.26, 4.4, 36.03], [-3.27, 6.82, 36.05], [-2.57, 5.61, 33.97], [-2.57, 3.19, 33.97], [-4.66, 6.81, 33.97], [-4.66, 4.4, 33.97], [-3.96, -1.64, 31.9], [-3.96, 5.61, 31.78], [-1.88, 6.82, 31.9], [-1.88, 4.4, 31.89], [-1.21, 3.17, 29.76], [-1.22, 5.59, 29.85], [-3.28, 4.32, 29.62], [-3.29, 6.78, 29.79], [-2.52, 5.68, 27.72], [-2.53, 8.09, 27.85], [-4.62, 6.9, 27.72], [-4.6, 4.5, 27.59], [-8.14, 0.78, 38.07], [-8.14, -1.63, 38.07], [-6.05, -0.43, 38.07], [-6.05, -2.84, 38.23], [-5.36, 5.62, 36.04], [-5.36, -1.65, 36.04], [-7.44, -2.84, 36.03], [-7.45, -0.43, 36.05], [-6.75, -1.64, 33.97], [-6.75, 5.61, 33.97], [-0.48, 4.4, 33.97], [-0.48, 1.98, 33.97], [-8.15, 0.77, 31.9], [-8.15, -1.65, 31.85], [-6.06, -0.43, 31.9], [-6.05, -2.85, 31.89], [-5.42, 5.55, 29.62], [-5.35, -1.68, 29.85], [-7.45, -2.89, 29.75], [-7.45, -0.43, 29.85], [-6.72, -1.55, 27.83], [-6.72, 0.87, 27.73], [-0.44, 4.47, 27.84], [-0.46, 2.02, 27.77], [-8.14, -4.05, 38.07], [-8.14, 3.2, 38.07], [-6.05, 4.4, 38.07], [-6.05, 1.99, 38.23], [-5.36, 0.79, 36.04], [-5.36, 3.19, 36.04], [-7.44, 1.99, 36.03], [-7.45, 4.4, 36.05], [-6.75, 3.19, 33.97], [-6.75, 0.78, 33.97], [-0.48, 9.23, 33.97], [-0.48, 6.82, 33.97], [-8.15, -4.05, 31.9], [-8.14, 3.19, 31.9], [-6.05, 4.42, 31.89], [-6.06, 1.98, 31.91], [-5.37, 0.75, 29.8], [-5.37, 3.16, 29.89], [-7.47, 1.96, 29.81], [-7.47, 4.39, 29.86], [-6.69, 3.32, 27.86], [-6.71, 5.75, 27.15], [-0.43, 9.29, 27.81], [-0.43, 6.88, 27.65]], "largest_force_eV_per_A": 0.033}, "run_times": ["structure search with the learned potential PET-MAD and D3 (213 atoms): 379 s on 16 vCPUs (AMD EPYC).", "r²SCAN+rVV10 potentials and edges of a bulk crystal in our DFT code (13 atoms): 11 s on 16 vCPUs (AMD EPYC).", "HSE06 band edges of a bulk crystal in our DFT code (13 atoms): 22 s on 16 vCPUs (AMD EPYC).", "r²SCAN+rVV10 relaxation of a slab in our DFT code, 3 runs (96 to 213 atoms): 108 to 801 s each on 16 vCPUs (Intel Xeon).", "r²SCAN+rVV10 single point of a slab in our DFT code (213 atoms): 553 s on 60 vCPUs (Intel Xeon).", "r²SCAN+rVV10 single point of a slab in our DFT code, 2 runs (96 to 117 atoms): 127 to 318 s each on 16 vCPUs (Intel Xeon)."]}